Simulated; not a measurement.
{"formula": "Y2MnB6", "space_group": "Pbam", "property": "orbital make-up of the electronic states", "method": {"name": "r²SCAN, with Löwdin's projections of the states", "program": "our DFT code", "known_error": "In our tests on 61 crystals, our DFT code and VASP agreed within 0.05 eV on a centre and 1 point on a share nine times in ten, but another choice of orbitals often changes a share by 10 to 60% of itself, and typically moves a centre by 0.1 eV, or by 0.3 for an early metal's d and 0.7 for a metal's p."}, "notes": ["Our DFT code projects the states on free atoms' orbitals, made orthogonal by Löwdin's method, and our own script averages over energy, so counts and shares are approximate.", "A shell's centre is the mean energy of the middle 80% of its filled states, over all its element's atoms, and its marks are the means around their 10% and 90% points. Its count includes its share of the bonds, so a formally empty shell has one too.", "Energies are from the Fermi level, and states are counted down to −12 eV, or −17 for Y 4d and B 2p. A shell may have gaps between its marks, so its centre is a mean and needn't be a level. Weight in a distant band can pull a mark far out, and the centre too.", "Densities of states are of both spins, and are converged to about 5%, except beside narrow peaks and in dips. Those at the Fermi level are averaged over about 0.1 eV, so beside a steep edge they take in its tail.", "The rest of the states lies in shells that aren't named, such as most elements' outer s, or in no orbital, as between the atoms. Most metals' empty p shells aren't projected on, so their neighbours' counts and shares take in part of that weight.", "The d shell of Y is wide enough to take in part of the neighbours' states, so its weight in the filled states and at the Fermi level can be too high.", "The remaining notes are on the crystal's structure and ground state.", "r²SCAN can give a metal moments that are too large, or that the real one lacks, and can choose the wrong order."], "values": {"filled_shells": {"Y 4d": {"electrons_per_atom": 2.1, "centre_eV": -3.71, "lower_mark_eV": -9.3, "upper_mark_eV": -0.7}, "Mn 3d": {"electrons_per_atom": 5.6, "centre_eV": -2.69, "lower_mark_eV": -5.0, "upper_mark_eV": -0.8}, "B 2p": {"electrons_per_atom": 2.5, "centre_eV": -4.1, "lower_mark_eV": -8.7, "upper_mark_eV": -1.6}}, "states_at_the_fermi_level_per_eV_per_atom": 0.19, "mean_states_per_eV_per_atom_in_ranges_from_the_fermi_level": {"−1.5 to 0 eV": 0.25, "−0.3 to 0 eV": 0.15, "0 to 0.3 eV": 0.3, "0 to 1.5 eV": 0.3}, "shares_at_the_fermi_level_percent": {"Mn 3d": 44, "B 2p": 32, "Y 4d": 19, "the rest": 5}, "states_at_the_fermi_level_per_eV_per_atom_of_its_element": {"Y 4d": 0.16, "Mn 3d": 0.76, "B 2p": 0.091}}, "structure": {"cell": {"a": 9.167, "b": 11.546, "c": 3.57}, "sites": [["Y", "4g", 0.0564, 0.1287, 0], ["Y", "4g", 0.1767, 0.4148, 0], ["Mn", "4g", 0.1389, 0.6795, 0], ["B", "4h", 0.0164, 0.2884, 0.5], ["B", "4h", 0.0526, 0.5672, 0.5], ["B", "4h", 0.1088, 0.9699, 0.5], ["B", "4h", 0.1331, 0.8142, 0.5], ["B", "4h", 0.2085, 0.2347, 0.5], ["B", "4h", 0.2532, 0.0811, 0.5]], "relaxed_in": "r²SCAN", "starting_structure": "a guess, made by putting other elements into a known structure and scaling its cell"}, "ground_state": {"method": "r²SCAN", "program": "our DFT code", "energy_above_hull_meV_per_atom": 19, "magnetic_order": "antiferromagnetic"}, "notes_on_the_results": {"notes": ["Within 1.5 eV of the Fermi level the density of states, per eV and atom and averaged over about 0.1 eV, is highest (0.48) at +0.75 eV. It stays above half of that from +0.08 to +0.88 eV. Within 1.5 eV of the Fermi level it is lowest (0.15) at −0.15 eV."]}, "run_times": {"this_property": ["Our DFT code, r²SCAN single point with density of states (36 atoms, 120 k-points, 756-point k-mesh for the density of states, spin-polarised): 5.5 min on 16 vCPUs (AMD EPYC)."]}}